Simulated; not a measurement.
{"property": "segregation of a dopant, solute or vacancy to a planar fault", "host": "Ti", "host_structure": "hcp", "fault": "I2 stacking fault on (0 0 0 1)", "guest": "interstitial F", "series": ["Interstitials at the I2 stacking fault on (0 0 0 1) in hcp Ti"], "definition": "A segregation energy is that of the cell with the guest at a site, less that with it at the reference, 11.6 Å from the fault's middle. A negative one means that the fault binds the guest.", "method": "r²SCAN, with plane waves and PAW, in a fixed periodic cell of 120 sites, in which the faults lie 23 Å apart and the guest 10.2 Å from its images. The learned potential PET-MAD, which knows no charge, relaxed 12 starts, in the empty spheres near the fault and far from it. r²SCAN relaxed every atom from 6 starts, among them the potential's lowest forms, keeping each start's symmetry. The plane waves faded out smoothly about a cutoff of 570 eV, with Gaussian smearing of 0.2 eV, and energies are taken to zero width. It was relaxed on 3×3×1 k-points, and its energy is on 6×6×2. The DFT code's search for lower electronic states ran on each final structure, on the coarser mesh, and included magnetic ones. PBEsol and RPBE repeated the main sites as single points on r²SCAN's structures, at 510 and 510 eV. The structures were scaled by 0.989 for PBEsol and 1.011 for RPBE, which brings the pure host to that functional's own volume. There is no spin–orbit coupling, and no vibration or temperature. Neighbours are listed out to 3.51 Å, or to 1.22 times the nearest one's distance if that is more.", "known_errors": "These segregation energies haven't been checked against measurements. Wider or longer cells, or denser k-meshes, moved the energies of ten substitutional solutes in nonmagnetic elemental metals by 0.005 eV (5%) on average, and at most by 0.02. Larger cells weren't tried in compounds. A search with three times the starts and no symmetry changed one of 13 cases drawn at random, none of them an interstitial, by over 0.01 eV. That was Ni in TiN, by 0.06, which can leave its site in several directions. A metal's expansion is an estimate, corrected by the finer mesh's stress and a guessed stiffness, and can differ by 0.05 Å from its relaxed structure's.", "doubts": ["Some of these results are doubtful; see the notes after them."], "segregation_energy_on_the_lowest_site_found_in_the_fault's_own_layers_eV": {"r2SCAN": -0.174, "PBEsol": -0.212, "RPBE": -0.203}, "agreement": "The methods agree on the sign. They span 0.038, or 19% of their mean size.", "sites": [{"height_ang": 0.0, "segregation_energy_eV": {"r2SCAN": -0.174, "PBEsol": -0.212, "RPBE": -0.203}, "r2SCAN": {"neighbours_ang": "6 Ti at 2.179", "segregation_on_the_coarser_mesh_eV": -0.166}}, {"height_ang": -0.27, "segregation_energy_eV": {"r2SCAN": 0.778}, "r2SCAN": {"neighbours_ang": "1 Ti at 2.004, 1 Ti at 2.009, 2 Ti at 2.075, 2 Ti at 2.931, 2 Ti at 3.435, 2 Ti at 3.445", "moment_muB": 0.0, "segregation_on_the_coarser_mesh_eV": 0.753}}, {"height_ang": -2.35, "segregation_energy_eV": {"r2SCAN": -0.158}, "r2SCAN": {"neighbours_ang": "3 Ti at 2.143, 3 Ti at 2.194", "segregation_on_the_coarser_mesh_eV": -0.156}}, {"height_ang": -4.67, "segregation_energy_eV": {"r2SCAN": -0.117}, "r2SCAN": {"neighbours_ang": "6 Ti at 2.156", "segregation_on_the_coarser_mesh_eV": -0.126}}, {"height_ang": 10.48, "segregation_energy_eV": {"r2SCAN": 0.742}, "r2SCAN": {"neighbours_ang": "3 Ti at 1.991, 2 Ti at 2.272, 3 Ti at 3.349", "segregation_on_the_coarser_mesh_eV": 0.723}}, {"height_ang": 11.64, "role": "the reference", "stands_at_eV": 0.0, "r2SCAN": {"neighbours_ang": "6 Ti at 2.153"}}], "relaxation_volume_at_the_reference_from_the_cell's_pressure_r2SCAN_ang3": 5.8, "clean_fault_r2SCAN": {"energy_mJ_per_m2": 343, "expansion_along_the_normal_ang": 0.08, "volume_for_each_site_ang3": 17.38}, "perfect_crystal_r2SCAN": {"space_group": "P6_3/mmc (194)", "unstrained_cell_to_which_the_indices_refer": {"a_ang": 2.936, "b_ang": 2.936, "c_ang": 4.639, "alpha": 90.0, "beta": 90.0, "gamma": 120.0}, "bulk_modulus_at_fixed_shape_and_sites_GPa": 117}, "structures_r2SCAN": {"about": "The atoms are those nearest the guest, in Å from it, with z along the fault's normal.", "cell_ang": [[8.808, -5.085, 0.0], [0.0, 10.17, 0.0], [-1.468, -0.848, 23.278]], "at_a_height_of_0.0_ang": ["F 0.000 0.000 0.000", "Ti -1.544 -0.891 1.253", "Ti -1.546 0.890 -1.253", "Ti 0.002 1.784 1.253", "Ti -0.002 -1.784 -1.253", "Ti 1.546 -0.890 1.253", "Ti 1.544 0.891 -1.253", "Ti -0.002 -0.001 -3.581", "Ti 0.002 0.001 3.581", "Ti 2.968 -1.714 -1.191", "Ti 0.000 -3.427 1.191", "Ti 0.000 3.427 -1.191", "Ti -2.968 1.714 1.191", "Ti -2.969 -1.714 -1.190", "Ti 2.969 1.714 1.190", "Ti 1.468 2.552 -3.521", "Ti 2.944 -0.004 -3.521", "Ti -1.468 -2.552 3.521", "Ti 1.475 -2.548 -3.520", "Ti 1.469 -2.552 3.520", "Ti -2.944 0.004 3.521", "Ti -1.469 2.552 -3.520", "Ti -1.475 2.548 3.520", "Ti 1.477 2.549 3.520", "Ti 2.946 0.005 3.520", "Ti -1.477 -2.549 -3.520", "Ti -2.946 -0.005 -3.520", "Ti 4.392 0.852 -1.185", "Ti -2.933 -3.377 1.185", "Ti -2.935 3.377 -1.184"], "at_the_reference": ["F 0.000 0.000 0.000", "Ti -1.522 -0.878 1.244", "Ti 1.522 0.878 -1.244", "Ti 0.000 1.757 1.244", "Ti 1.521 -0.879 1.244", "Ti 0.000 -1.757 -1.244", "Ti -1.521 0.879 -1.244", "Ti 2.950 1.703 1.182", "Ti -2.950 -1.703 -1.182", "Ti 0.000 -3.406 1.182", "Ti 2.950 -1.703 -1.182", "Ti -2.950 1.703 1.182", "Ti 0.000 3.406 -1.182", "Ti 1.479 0.854 3.481", "Ti -1.479 -0.854 -3.481", "Ti -0.001 -1.709 3.481", "Ti 1.480 -0.853 -3.481", "Ti -1.480 0.853 3.481", "Ti 0.001 1.709 -3.481", "Ti 2.942 3.389 -1.173", "Ti 4.406 0.853 -1.173", "Ti -2.942 -3.389 1.173", "Ti -1.465 4.242 1.173", "Ti 1.465 -4.242 -1.173", "Ti 2.942 -3.390 1.173", "Ti -2.942 3.390 -1.173", "Ti -4.406 -0.853 1.173", "Ti 0.000 -3.420 -3.505", "Ti 2.962 -1.710 3.505", "Ti -2.962 1.710 -3.505"]}, "notes_on_the_results": {"doubts": ["A site over 4 Å from the fault lies 0.12 eV below the reference. It may be a real trap, or a form that the search missed in the perfect crystal, which would make the binding too strong.", "r²SCAN gave the host's atoms moments of up to 0.41 μB, though it isn't a magnet. It tends to overstate metals' magnetism."]}, "run_times": ["r²SCAN relaxation of the perfect crystal, in the DFT code (2 atoms): 17 s on 8 vCPUs (AMD EPYC).", "r²SCAN relaxation of a fault, with single points of it and of the perfect crystal, in the DFT code (10 atoms): 127 s on 16 vCPUs (AMD EPYC).", "a search of a guest's sites and forms on the learned potential PET-MAD (120 atoms): 35 s on 16 vCPUs (Intel Xeon).", "r²SCAN runs of the wide cell without a guest, in the DFT code, 2 runs (120 atoms): 132 to 194 s each on 16 vCPUs (AMD EPYC, Intel Xeon 6975P-C).", "r²SCAN relaxation and single point of a guest at one site, in the DFT code, 5 runs (121 atoms): 1,062 to 3,632 s each on 32 vCPUs (AMD EPYC, AMD EPYC 9755, Intel Xeon).", "r²SCAN relaxation and single point of a guest at one site, in the DFT code (121 atoms): 786 s on one H100.", "PBEsol search for the perfect crystal's volume, in the DFT code (2 atoms): 5 s on 8 vCPUs (AMD EPYC).", "PBEsol single points on r²SCAN's structures, in the DFT code, 2 runs (121 atoms): 641 to 684 s each on 16 vCPUs (AMD EPYC 9755).", "RPBE search for the perfect crystal's volume, in the DFT code (2 atoms): 7 s on 8 vCPUs (AMD EPYC).", "RPBE single points on r²SCAN's structures, in the DFT code, 2 runs (121 atoms): 649 to 995 s each on 16 vCPUs (Intel Xeon 6975P-C)."]}